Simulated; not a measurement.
{"title": "Electromigration through the bulk of HfSi: activation energies and diffusion coefficients", "crystal": {"formula": "HfSi", "structure": "FeB type", "space group": "Pnma (62)", "r²SCAN conventional cell's edges in Å, and its angles": [6.868, 3.771, 5.226, 90.0, 90.0, 90.0]}, "method": "Plane-wave PAW DFT in our DFT code, in a periodic cell of 96 sites, at the perfect crystal's lattice at 0 K, with no spin–orbit coupling or zero-point energy. The learned potential PET-MAD proposed the starting structures, and gives none of the values. Structures and vibrations are r²SCAN's, without spin, with 0.25 eV of Gaussian smearing and k-points about 0.25 Å⁻¹ apart. Energies are single points on an interpolated mesh that is three times as fine, extrapolated from 0.15 eV of smearing to none, each with a search for lower electronic and magnetic states at 0.41 Å⁻¹. PBEsol and RPBE take those structures, scaled to their own volumes of the crystal. The smooth cutoff's middle is 360 eV in r²SCAN and 360 eV in the others. Each energy is corrected to zero pressure, by r²SCAN's stress and bulk modulus. Saddles are from climbing-image elastic bands, and each carrier counts only the lowest routes that were found.", "lab_check": "This method missed its lab check. The main method differed from the measured values of 12 energies of vacancies' formation and migration by 12% on average; 5 elements' activation energies of self-diffusion by 3% on average; 5 elements' diffusion coefficients at high temperatures by a factor of 6.9 on average (all too low); 7 tracers' activation energies in compounds by 27% on average (5 too high); and 4 tracers' diffusion coefficients in compounds by a factor of 110 on average (all too low). Those are in Al, Co, Cu, Mo, MoSi2, Ni2Si, Ni3Al, NiAl, TiAl and W, and we found no firm value for Ru, Rh or Ir. Only the compounds' tracers were outside our limits. Compounds were taken as exactly stoichiometric, though a slight excess of one element can move their energies by more than these misses.", "our_tests": "In r²SCAN, in five or six crystals of high symmetry, cells of over twice the size moved 24 single defects' formation energies by 2% on average (0.13 eV at most), and 10 vacancies' barriers by 2% (0.08 eV). One of those cells' 9 searches for an interstitial missed its lowest form, by 0.2 eV. Denser k-points moved such energies by under 1% on average, and prefactors by up to threefold. A second search, on another potential, repeated 20 of 20 defects' barriers, and VASP's single points differed on 13 by under 1% on average (0.04 eV at most). A search can still miss a lower form or route. ", "about": "A current moves atoms by biasing their diffusion, and this gives that diffusion through the bulk, from the listed carriers alone. Their walks' count of parallel paths can be threefold off. A narrow line's surfaces and boundaries are usually faster. An activation energy is the slope of an Arrhenius plot at 300 °C, and includes the carrier's formation. An element's D is its drift speed under a unit force on its atoms, times kT. It counts only net transport. Cycles that swap like atoms add nothing to it, so a tracer can diffuse many times faster, with a lower activation energy. The faster element's drift first changes the composition, while a void needs whole formula units to leave, whose D is that with the composition kept. The divacancy has one vacancy of each element, and an antisite's vacancy is on the sites that the antisite has joined. Defects are dilute and in equilibrium, which a real film may be far from at 400 °C or less. All methods take their entropies from r²SCAN's classical harmonic vibrations, with any under 1.0 THz raised to that, and with an even thermal expansion to first order. Electrons' and spins' entropies are left out. A compound's formation energies are effective ones: the slope of the Arrhenius plot of a defect's number at 300 °C, at a fixed composition, which is about zero for the defect that holds an excess. An excess of either element is held in solution, though a real crystal may shed it as another phase. The temperatures stand for a working chip, an accelerated test and the hottest step in making its wiring, at zero pressure. The current's force isn't calculated here.", "carriers that rest as other defects, in r²SCAN": {"Hf interstitial": "Hf on Si's site and Si interstitial"}, "by composition": {"stoichiometric": {"along a": {"each carrier's activation energy at its limiting saddle, eV": {"Hf vacancy": {"r²SCAN": 6.35, "PBEsol": 6.43, "RPBE": 5.79}, "Si vacancy": {"r²SCAN": 5.84, "PBEsol": 5.87, "RPBE": 5.26}, "Hf antisite with a vacancy": {"r²SCAN": 9.68, "PBEsol": 9.63, "RPBE": 8.85}, "Si antisite with a vacancy": {"r²SCAN": 9.36, "PBEsol": 9.07, "RPBE": 8.37}, "divacancy": {"r²SCAN": 6.08, "PBEsol": 6.17, "RPBE": 5.51}, "Hf interstitial": {"r²SCAN": 9.88, "PBEsol": 9.48, "RPBE": 9.32}, "Si interstitial": {"r²SCAN": 5.97, "PBEsol": 5.62, "RPBE": 5.4}}, "Hf": {"set mainly, in r²SCAN at 300 °C, by the": "divacancy", "activation energy, eV": {"r²SCAN": 6.08, "PBEsol": 6.17, "RPBE": 5.51, "spread": "0.66 eV, or 11% of their mean size"}, "r²SCAN prefactor, cm²/s": 2.0, "r²SCAN activation volume, in atoms' volumes": 1.61, "log10 of D, in cm²/s": {"100 °C": {"r²SCAN": -81.9, "PBEsol": -83.1, "RPBE": -74.2, "spread": 8.9}, "300 °C": {"r²SCAN": -53.3, "PBEsol": -54.0, "RPBE": -48.2, "spread": 5.8}, "400 °C": {"r²SCAN": -45.3, "PBEsol": -45.9, "RPBE": -41.0, "spread": 4.9}}}, "Si": {"set mainly, in r²SCAN at 300 °C, by the": "Si vacancy", "activation energy, eV": {"r²SCAN": 5.88, "PBEsol": 5.62, "RPBE": 5.29, "spread": "0.59 eV, or 11% of their mean size"}, "r²SCAN prefactor, cm²/s": 5.0, "r²SCAN activation volume, in atoms' volumes": 1.2, "log10 of D, in cm²/s": {"100 °C": {"r²SCAN": -78.7, "PBEsol": -75.0, "RPBE": -70.7, "spread": 8.0}, "300 °C": {"r²SCAN": -51.0, "PBEsol": -48.5, "RPBE": -45.9, "spread": 5.1}, "400 °C": {"r²SCAN": -43.3, "PBEsol": -41.2, "RPBE": -39.0, "spread": 4.3}}}, "whole formula units": {"set mainly, in r²SCAN at 300 °C, by the": "divacancy", "activation energy, eV": {"r²SCAN": 6.08, "PBEsol": 6.17, "RPBE": 5.51, "spread": "0.66 eV, or 11% of their mean size"}, "r²SCAN prefactor, cm²/s": 3.0, "r²SCAN activation volume, in atoms' volumes": 1.61, "log10 of D, in cm²/s": {"100 °C": {"r²SCAN": -81.6, "PBEsol": -82.8, "RPBE": -73.9, "spread": 8.9}, "300 °C": {"r²SCAN": -53.0, "PBEsol": -53.7, "RPBE": -47.9, "spread": 5.8}, "400 °C": {"r²SCAN": -45.0, "PBEsol": -45.6, "RPBE": -40.7, "spread": 4.9}}}}, "along b": {"each carrier's activation energy at its limiting saddle, eV": {"Hf vacancy": {"r²SCAN": 5.67, "PBEsol": 5.75, "RPBE": 5.17}, "Si vacancy": {"r²SCAN": 3.22, "PBEsol": 3.21, "RPBE": 2.84}, "Hf antisite with a vacancy": {"r²SCAN": 8.08, "PBEsol": 7.99, "RPBE": 7.4}, "Si antisite with a vacancy": {"r²SCAN": 8.29, "PBEsol": 7.99, "RPBE": 7.36}, "divacancy": {"r²SCAN": 5.68, "PBEsol": 5.76, "RPBE": 5.14}, "Hf interstitial": {"r²SCAN": 9.79, "PBEsol": 9.36, "RPBE": 9.23}, "Si interstitial": {"r²SCAN": 6.52, "PBEsol": 6.24, "RPBE": 5.97}}, "Hf": {"set mainly, in r²SCAN at 300 °C, by the": "divacancy", "shares in that control, as d ln D / d ln(the carrier's rate)": {"Hf vacancy": 0.37, "divacancy": 0.63}, "activation energy, eV": {"r²SCAN": 5.68, "PBEsol": 5.76, "RPBE": 5.14, "spread": "0.61 eV, or 11% of their mean size"}, "r²SCAN prefactor, cm²/s": 0.7, "r²SCAN activation volume, in atoms' volumes": 1.39, "log10 of D, in cm²/s": {"100 °C": {"r²SCAN": -76.8, "PBEsol": -77.9, "RPBE": -69.6, "spread": 8.3}, "300 °C": {"r²SCAN": -50.1, "PBEsol": -50.8, "RPBE": -45.4, "spread": 5.4}, "400 °C": {"r²SCAN": -42.7, "PBEsol": -43.3, "RPBE": -38.7, "spread": 4.6}}}, "Si": {"set mainly, in r²SCAN at 300 °C, by the": "Si vacancy", "activation energy, eV": {"r²SCAN": 3.22, "PBEsol": 3.21, "RPBE": 2.84, "spread": "0.38 eV, or 12% of their mean size"}, "r²SCAN prefactor, cm²/s": 0.02, "r²SCAN activation volume, in atoms' volumes": 0.9, "log10 of D, in cm²/s": {"100 °C": {"r²SCAN": -45.2, "PBEsol": -45.0, "RPBE": -40.1, "spread": 5.1}, "300 °C": {"r²SCAN": -30.0, "PBEsol": -29.9, "RPBE": -26.7, "spread": 3.3}, "400 °C": {"r²SCAN": -25.8, "PBEsol": -25.7, "RPBE": -23.0, "spread": 2.8}}}, "whole formula units": {"set mainly, in r²SCAN at 300 °C, by the": "divacancy", "shares in that control, as d ln D / d ln(the carrier's rate)": {"Hf vacancy": 0.37, "divacancy": 0.63}, "activation energy, eV": {"r²SCAN": 5.68, "PBEsol": 5.76, "RPBE": 5.14, "spread": "0.61 eV, or 11% of their mean size"}, "r²SCAN prefactor, cm²/s": 1.0, "r²SCAN activation volume, in atoms' volumes": 1.39, "log10 of D, in cm²/s": {"100 °C": {"r²SCAN": -76.5, "PBEsol": -77.6, "RPBE": -69.3, "spread": 8.3}, "300 °C": {"r²SCAN": -49.8, "PBEsol": -50.5, "RPBE": -45.1, "spread": 5.4}, "400 °C": {"r²SCAN": -42.4, "PBEsol": -42.9, "RPBE": -38.4, "spread": 4.5}}}}, "along c": {"each carrier's activation energy at its limiting saddle, eV": {"Hf vacancy": {"r²SCAN": 6.35, "PBEsol": 6.43, "RPBE": 5.79}, "Si vacancy": {"r²SCAN": 5.84, "PBEsol": 5.87, "RPBE": 5.26}, "Hf antisite with a vacancy": {"r²SCAN": 9.68, "PBEsol": 9.63, "RPBE": 8.85}, "Si antisite with a vacancy": {"r²SCAN": 8.52, "PBEsol": 8.38, "RPBE": 7.64}, "divacancy": {"r²SCAN": 6.1, "PBEsol": 6.17, "RPBE": 5.51}, "Hf interstitial": {"r²SCAN": 9.79, "PBEsol": 9.36, "RPBE": 9.23}, "Si interstitial": {"r²SCAN": 6.52, "PBEsol": 6.24, "RPBE": 5.97}}, "Hf": {"set mainly, in r²SCAN at 300 °C, by the": "divacancy", "activation energy, eV": {"r²SCAN": 6.09, "PBEsol": 6.17, "RPBE": 5.51, "spread": "0.66 eV, or 11% of their mean size"}, "r²SCAN prefactor, cm²/s": 0.9, "r²SCAN activation volume, in atoms' volumes": 1.6, "log10 of D, in cm²/s": {"100 °C": {"r²SCAN": -82.2, "PBEsol": -83.3, "RPBE": -74.4, "spread": 8.9}, "300 °C": {"r²SCAN": -53.6, "PBEsol": -54.2, "RPBE": -48.5, "spread": 5.7}, "400 °C": {"r²SCAN": -45.6, "PBEsol": -46.2, "RPBE": -41.3, "spread": 4.9}}}, "Si": {"set mainly, in r²SCAN at 300 °C, by the": "Si vacancy", "activation energy, eV": {"r²SCAN": 5.85, "PBEsol": 5.88, "RPBE": 5.26, "spread": "0.62 eV, or 11% of their mean size"}, "r²SCAN prefactor, cm²/s": 1.0, "r²SCAN activation volume, in atoms' volumes": 1.49, "log10 of D, in cm²/s": {"100 °C": {"r²SCAN": -78.9, "PBEsol": -79.3, "RPBE": -71.0, "spread": 8.3}, "300 °C": {"r²SCAN": -51.4, "PBEsol": -51.6, "RPBE": -46.2, "spread": 5.4}, "400 °C": {"r²SCAN": -43.7, "PBEsol": -43.9, "RPBE": -39.3, "spread": 4.6}}}, "whole formula units": {"set mainly, in r²SCAN at 300 °C, by the": "divacancy", "activation energy, eV": {"r²SCAN": 6.09, "PBEsol": 6.17, "RPBE": 5.51, "spread": "0.66 eV, or 11% of their mean size"}, "r²SCAN prefactor, cm²/s": 2.0, "r²SCAN activation volume, in atoms' volumes": 1.6, "log10 of D, in cm²/s": {"100 °C": {"r²SCAN": -81.9, "PBEsol": -83.0, "RPBE": -74.1, "spread": 8.9}, "300 °C": {"r²SCAN": -53.3, "PBEsol": -53.9, "RPBE": -48.2, "spread": 5.7}, "400 °C": {"r²SCAN": -45.3, "PBEsol": -45.9, "RPBE": -41.0, "spread": 4.9}}}}}, "0.2 at.% more Hf": {"along a": {"each carrier's activation energy at its limiting saddle, eV": {"Hf vacancy": {"r²SCAN": 8.4, "PBEsol": 8.46, "RPBE": 7.74}, "Si vacancy": {"r²SCAN": 3.79, "PBEsol": 3.84, "RPBE": 3.3}, "Hf antisite with a vacancy": {"r²SCAN": 3.54, "PBEsol": 3.53, "RPBE": 2.99}, "Si antisite with a vacancy": {"r²SCAN": 15.51, "PBEsol": 15.16, "RPBE": 14.23}, "divacancy": {"r²SCAN": 6.08, "PBEsol": 6.17, "RPBE": 5.51}, "Hf interstitial": {"r²SCAN": 7.83, "PBEsol": 7.45, "RPBE": 7.36}, "Si interstitial": {"r²SCAN": 8.02, "PBEsol": 7.66, "RPBE": 7.35}}, "Hf": {"set mainly, in r²SCAN at 300 °C, by the": "Hf antisite with a vacancy", "activation energy, eV": {"r²SCAN": 3.53, "PBEsol": 3.53, "RPBE": 2.98, "spread": "0.55 eV, or 16% of their mean size"}, "r²SCAN prefactor, cm²/s": 0.0003, "r²SCAN activation volume, in atoms' volumes": 0.64, "log10 of D, in cm²/s": {"100 °C": {"r²SCAN": -51.4, "PBEsol": -50.9, "RPBE": -46.6, "spread": 4.8}, "300 °C": {"r²SCAN": -34.6, "PBEsol": -34.3, "RPBE": -32.1, "spread": 2.5}, "400 °C": {"r²SCAN": -30.1, "PBEsol": -29.7, "RPBE": -28.2, "spread": 1.9}}}, "Si": {"set mainly, in r²SCAN at 300 °C, by the": "Hf antisite with a vacancy", "activation energy, eV": {"r²SCAN": 3.56, "PBEsol": 3.54, "RPBE": 3.16, "spread": "0.40 eV, or 12% of their mean size"}, "r²SCAN prefactor, cm²/s": 0.002, "r²SCAN activation volume, in atoms' volumes": 0.68, "log10 of D, in cm²/s": {"100 °C": {"r²SCAN": -50.8, "PBEsol": -50.3, "RPBE": -46.0, "spread": 4.8}, "300 °C": {"r²SCAN": -34.0, "PBEsol": -33.6, "RPBE": -31.1, "spread": 2.9}, "400 °C": {"r²SCAN": -29.3, "PBEsol": -29.0, "RPBE": -27.0, "spread": 2.3}}}, "whole formula units": {"set mainly, in r²SCAN at 300 °C, by the": "Si vacancy", "activation energy, eV": {"r²SCAN": 3.78, "PBEsol": 3.84, "RPBE": 3.19, "spread": "0.65 eV, or 18% of their mean size"}, "r²SCAN prefactor, cm²/s": 0.004, "r²SCAN activation volume, in atoms' volumes": 0.98, "log10 of D, in cm²/s": {"100 °C": {"r²SCAN": -53.5, "PBEsol": -54.0, "RPBE": -47.8, "spread": 6.2}, "300 °C": {"r²SCAN": -35.6, "PBEsol": -35.9, "RPBE": -32.2, "spread": 3.7}, "400 °C": {"r²SCAN": -30.7, "PBEsol": -30.9, "RPBE": -28.1, "spread": 2.8}}}}, "along b": {"each carrier's activation energy at its limiting saddle, eV": {"Hf vacancy": {"r²SCAN": 7.72, "PBEsol": 7.78, "RPBE": 7.13}, "Si vacancy": {"r²SCAN": 1.17, "PBEsol": 1.18, "RPBE": 0.88}, "Hf antisite with a vacancy": {"r²SCAN": 1.93, "PBEsol": 1.9, "RPBE": 1.54}, "Si antisite with a vacancy": {"r²SCAN": 14.43, "PBEsol": 14.08, "RPBE": 13.22}, "divacancy": {"r²SCAN": 5.68, "PBEsol": 5.76, "RPBE": 5.14}, "Hf interstitial": {"r²SCAN": 7.74, "PBEsol": 7.33, "RPBE": 7.28}, "Si interstitial": {"r²SCAN": 8.57, "PBEsol": 8.27, "RPBE": 7.93}}, "Hf": {"set mainly, in r²SCAN at 300 °C, by the": "Hf antisite with a vacancy", "activation energy, eV": {"r²SCAN": 1.93, "PBEsol": 1.89, "RPBE": 1.53, "spread": "0.40 eV, or 22% of their mean size"}, "r²SCAN prefactor, cm²/s": 2e-06, "r²SCAN activation volume, in atoms' volumes": 0.23, "log10 of D, in cm²/s": {"100 °C": {"r²SCAN": -31.9, "PBEsol": -30.9, "RPBE": -29.2, "spread": 2.7}, "300 °C": {"r²SCAN": -22.7, "PBEsol": -22.0, "RPBE": -21.5, "spread": 1.2}, "400 °C": {"r²SCAN": -20.2, "PBEsol": -19.5, "RPBE": -19.5, "spread": 0.7}}}, "Si": {"set mainly, in r²SCAN at 300 °C, by the": "Si vacancy", "activation energy, eV": {"r²SCAN": 1.17, "PBEsol": 1.18, "RPBE": 0.88, "spread": "0.29 eV, or 27% of their mean size"}, "r²SCAN prefactor, cm²/s": 0.0003, "r²SCAN activation volume, in atoms' volumes": 0.42, "log10 of D, in cm²/s": {"100 °C": {"r²SCAN": -19.4, "PBEsol": -19.3, "RPBE": -16.4, "spread": 3.0}, "300 °C": {"r²SCAN": -13.8, "PBEsol": -13.8, "RPBE": -12.1, "spread": 1.7}, "400 °C": {"r²SCAN": -12.3, "PBEsol": -12.2, "RPBE": -10.9, "spread": 1.4}}}, "whole formula units": {"set mainly, in r²SCAN at 300 °C, by the": "Hf antisite with a vacancy", "activation energy, eV": {"r²SCAN": 1.93, "PBEsol": 1.89, "RPBE": 1.53, "spread": "0.40 eV, or 22% of their mean size"}, "r²SCAN prefactor, cm²/s": 3e-06, "r²SCAN activation volume, in atoms' volumes": 0.23, "log10 of D, in cm²/s": {"100 °C": {"r²SCAN": -31.6, "PBEsol": -30.6, "RPBE": -28.9, "spread": 2.7}, "300 °C": {"r²SCAN": -22.4, "PBEsol": -21.7, "RPBE": -21.2, "spread": 1.2}, "400 °C": {"r²SCAN": -19.9, "PBEsol": -19.2, "RPBE": -19.2, "spread": 0.7}}}}, "along c": {"each carrier's activation energy at its limiting saddle, eV": {"Hf vacancy": {"r²SCAN": 8.4, "PBEsol": 8.46, "RPBE": 7.74}, "Si vacancy": {"r²SCAN": 3.79, "PBEsol": 3.84, "RPBE": 3.3}, "Hf antisite with a vacancy": {"r²SCAN": 3.54, "PBEsol": 3.53, "RPBE": 2.99}, "Si antisite with a vacancy": {"r²SCAN": 14.67, "PBEsol": 14.47, "RPBE": 13.5}, "divacancy": {"r²SCAN": 6.1, "PBEsol": 6.17, "RPBE": 5.51}, "Hf interstitial": {"r²SCAN": 7.74, "PBEsol": 7.33, "RPBE": 7.28}, "Si interstitial": {"r²SCAN": 8.57, "PBEsol": 8.27, "RPBE": 7.93}}, "Hf": {"set mainly, in r²SCAN at 300 °C, by the": "Hf antisite with a vacancy", "activation energy, eV": {"r²SCAN": 3.53, "PBEsol": 3.53, "RPBE": 2.98, "spread": "0.55 eV, or 16% of their mean size"}, "r²SCAN prefactor, cm²/s": 0.0002, "r²SCAN activation volume, in atoms' volumes": 0.64, "log10 of D, in cm²/s": {"100 °C": {"r²SCAN": -51.7, "PBEsol": -51.2, "RPBE": -46.8, "spread": 4.9}, "300 °C": {"r²SCAN": -34.9, "PBEsol": -34.5, "RPBE": -32.3, "spread": 2.6}, "400 °C": {"r²SCAN": -30.3, "PBEsol": -29.9, "RPBE": -28.5, "spread": 1.8}}}, "Si": {"set mainly, in r²SCAN at 300 °C, by the": "Hf antisite with a vacancy", "activation energy, eV": {"r²SCAN": 3.56, "PBEsol": 3.54, "RPBE": 3.16, "spread": "0.40 eV, or 12% of their mean size"}, "r²SCAN prefactor, cm²/s": 0.001, "r²SCAN activation volume, in atoms' volumes": 0.68, "log10 of D, in cm²/s": {"100 °C": {"r²SCAN": -51.1, "PBEsol": -50.6, "RPBE": -46.2, "spread": 4.9}, "300 °C": {"r²SCAN": -34.2, "PBEsol": -33.9, "RPBE": -31.4, "spread": 2.8}, "400 °C": {"r²SCAN": -29.6, "PBEsol": -29.3, "RPBE": -27.2, "spread": 2.4}}}, "whole formula units": {"set mainly, in r²SCAN at 300 °C, by the": "Si vacancy", "activation energy, eV": {"r²SCAN": 3.78, "PBEsol": 3.84, "RPBE": 3.19, "spread": "0.65 eV, or 18% of their mean size"}, "r²SCAN prefactor, cm²/s": 0.002, "r²SCAN activation volume, in atoms' volumes": 0.98, "log10 of D, in cm²/s": {"100 °C": {"r²SCAN": -53.8, "PBEsol": -54.2, "RPBE": -48.0, "spread": 6.2}, "300 °C": {"r²SCAN": -35.9, "PBEsol": -36.1, "RPBE": -32.5, "spread": 3.6}, "400 °C": {"r²SCAN": -31.0, "PBEsol": -31.1, "RPBE": -28.4, "spread": 2.7}}}}}, "0.2 at.% more Si": {"along a": {"each carrier's activation energy at its limiting saddle, eV": {"Hf vacancy": {"r²SCAN": 4.62, "PBEsol": 4.92, "RPBE": 4.34}, "Si vacancy": {"r²SCAN": 7.57, "PBEsol": 7.38, "RPBE": 6.7}, "Hf antisite with a vacancy": {"r²SCAN": 14.87, "PBEsol": 14.15, "RPBE": 13.18}, "Si antisite with a vacancy": {"r²SCAN": 4.18, "PBEsol": 4.55, "RPBE": 4.03}, "divacancy": {"r²SCAN": 6.08, "PBEsol": 6.17, "RPBE": 5.51}, "Hf interstitial": {"r²SCAN": 11.61, "PBEsol": 10.99, "RPBE": 10.76}, "Si interstitial": {"r²SCAN": 4.25, "PBEsol": 4.12, "RPBE": 3.95}}, "Hf": {"set mainly, in r²SCAN at 300 °C, by the": "Si antisite with a vacancy", "activation energy, eV": {"r²SCAN": 4.19, "PBEsol": 4.59, "RPBE": 4.12, "spread": "0.47 eV, or 11% of their mean size"}, "r²SCAN prefactor, cm²/s": 8e-05, "r²SCAN activation volume, in atoms' volumes": 1.29, "log10 of D, in cm²/s": {"100 °C": {"r²SCAN": -60.7, "PBEsol": -65.6, "RPBE": -58.7, "spread": 6.9}, "300 °C": {"r²SCAN": -41.0, "PBEsol": -44.2, "RPBE": -39.5, "spread": 4.7}, "400 °C": {"r²SCAN": -35.5, "PBEsol": -38.1, "RPBE": -34.1, "spread": 4.0}}}, "Si": {"set mainly, in r²SCAN at 300 °C, by the": "Si interstitial", "activation energy, eV": {"r²SCAN": 4.25, "PBEsol": 4.12, "RPBE": 3.95, "spread": "0.29 eV, or 7% of their mean size"}, "r²SCAN prefactor, cm²/s": 0.03, "r²SCAN activation volume, in atoms' volumes": 0.34, "log10 of D, in cm²/s": {"100 °C": {"r²SCAN": -58.8, "PBEsol": -57.1, "RPBE": -54.8, "spread": 4.0}, "300 °C": {"r²SCAN": -38.8, "PBEsol": -37.7, "RPBE": -36.2, "spread": 2.6}, "400 °C": {"r²SCAN": -33.3, "PBEsol": -32.3, "RPBE": -31.1, "spread": 2.2}}}, "whole formula units": {"set mainly, in r²SCAN at 300 °C, by the": "Si antisite with a vacancy", "activation energy, eV": {"r²SCAN": 4.19, "PBEsol": 4.59, "RPBE": 4.12, "spread": "0.47 eV, or 11% of their mean size"}, "r²SCAN prefactor, cm²/s": 0.0002, "r²SCAN activation volume, in atoms' volumes": 1.27, "log10 of D, in cm²/s": {"100 °C": {"r²SCAN": -60.4, "PBEsol": -65.3, "RPBE": -58.4, "spread": 6.9}, "300 °C": {"r²SCAN": -40.7, "PBEsol": -43.9, "RPBE": -39.2, "spread": 4.7}, "400 °C": {"r²SCAN": -35.2, "PBEsol": -37.8, "RPBE": -33.8, "spread": 4.0}}}}, "along b": {"each carrier's activation energy at its limiting saddle, eV": {"Hf vacancy": {"r²SCAN": 3.95, "PBEsol": 4.24, "RPBE": 3.73}, "Si vacancy": {"r²SCAN": 4.95, "PBEsol": 4.71, "RPBE": 4.28}, "Hf antisite with a vacancy": {"r²SCAN": 13.26, "PBEsol": 12.51, "RPBE": 11.73}, "Si antisite with a vacancy": {"r²SCAN": 3.1, "PBEsol": 3.47, "RPBE": 3.02}, "divacancy": {"r²SCAN": 5.68, "PBEsol": 5.76, "RPBE": 5.14}, "Hf interstitial": {"r²SCAN": 11.52, "PBEsol": 10.87, "RPBE": 10.68}, "Si interstitial": {"r²SCAN": 4.79, "PBEsol": 4.73, "RPBE": 4.53}}, "Hf": {"set mainly, in r²SCAN at 300 °C, by the": "Si antisite with a vacancy", "activation energy, eV": {"r²SCAN": 3.14, "PBEsol": 3.51, "RPBE": 3.07, "spread": "0.44 eV, or 14% of their mean size"}, "r²SCAN prefactor, cm²/s": 5e-06, "r²SCAN activation volume, in atoms' volumes": 1.14, "log10 of D, in cm²/s": {"100 °C": {"r²SCAN": -47.7, "PBEsol": -52.7, "RPBE": -46.7, "spread": 6.0}, "300 °C": {"r²SCAN": -32.9, "PBEsol": -36.2, "RPBE": -32.2, "spread": 4.0}, "400 °C": {"r²SCAN": -28.8, "PBEsol": -31.6, "RPBE": -28.2, "spread": 3.4}}}, "Si": {"set mainly, in r²SCAN at 300 °C, by the": "Si antisite with a vacancy", "activation energy, eV": {"r²SCAN": 3.14, "PBEsol": 3.51, "RPBE": 3.07, "spread": "0.44 eV, or 14% of their mean size"}, "r²SCAN prefactor, cm²/s": 1e-06, "r²SCAN activation volume, in atoms' volumes": 1.14, "log10 of D, in cm²/s": {"100 °C": {"r²SCAN": -48.3, "PBEsol": -53.3, "RPBE": -47.3, "spread": 6.0}, "300 °C": {"r²SCAN": -33.5, "PBEsol": -36.8, "RPBE": -32.8, "spread": 4.0}, "400 °C": {"r²SCAN": -29.4, "PBEsol": -32.2, "RPBE": -28.8, "spread": 3.4}}}, "whole formula units": {"set mainly, in r²SCAN at 300 °C, by the": "Hf vacancy", "activation energy, eV": {"r²SCAN": 3.95, "PBEsol": 4.5, "RPBE": 3.82, "spread": "0.68 eV, or 17% of their mean size"}, "r²SCAN prefactor, cm²/s": 0.0002, "r²SCAN activation volume, in atoms' volumes": 1.19, "log10 of D, in cm²/s": {"100 °C": {"r²SCAN": -57.0, "PBEsol": -60.9, "RPBE": -54.0, "spread": 6.9}, "300 °C": {"r²SCAN": -38.3, "PBEsol": -40.6, "RPBE": -36.3, "spread": 4.3}, "400 °C": {"r²SCAN": -33.2, "PBEsol": -34.6, "RPBE": -31.2, "spread": 3.4}}}}, "along c": {"each carrier's activation energy at its limiting saddle, eV": {"Hf vacancy": {"r²SCAN": 4.62, "PBEsol": 4.92, "RPBE": 4.34}, "Si vacancy": {"r²SCAN": 7.57, "PBEsol": 7.38, "RPBE": 6.7}, "Hf antisite with a vacancy": {"r²SCAN": 14.87, "PBEsol": 14.15, "RPBE": 13.18}, "Si antisite with a vacancy": {"r²SCAN": 3.34, "PBEsol": 3.86, "RPBE": 3.3}, "divacancy": {"r²SCAN": 6.1, "PBEsol": 6.17, "RPBE": 5.51}, "Hf interstitial": {"r²SCAN": 11.52, "PBEsol": 10.87, "RPBE": 10.68}, "Si interstitial": {"r²SCAN": 4.79, "PBEsol": 4.73, "RPBE": 4.53}}, "Hf": {"set mainly, in r²SCAN at 300 °C, by the": "Si antisite with a vacancy", "activation energy, eV": {"r²SCAN": 3.34, "PBEsol": 3.86, "RPBE": 3.3, "spread": "0.56 eV, or 16% of their mean size"}, "r²SCAN prefactor, cm²/s": 8e-06, "r²SCAN activation volume, in atoms' volumes": 1.42, "log10 of D, in cm²/s": {"100 °C": {"r²SCAN": -50.1, "PBEsol": -57.2, "RPBE": -49.6, "spread": 7.6}, "300 °C": {"r²SCAN": -34.4, "PBEsol": -39.0, "RPBE": -34.1, "spread": 4.9}, "400 °C": {"r²SCAN": -30.1, "PBEsol": -33.9, "RPBE": -29.8, "spread": 4.1}}}, "Si": {"set mainly, in r²SCAN at 300 °C, by the": "Si antisite with a vacancy", "activation energy, eV": {"r²SCAN": 3.34, "PBEsol": 3.86, "RPBE": 3.3, "spread": "0.56 eV, or 16% of their mean size"}, "r²SCAN prefactor, cm²/s": 2e-06, "r²SCAN activation volume, in atoms' volumes": 1.42, "log10 of D, in cm²/s": {"100 °C": {"r²SCAN": -50.8, "PBEsol": -57.8, "RPBE": -50.2, "spread": 7.6}, "300 °C": {"r²SCAN": -35.0, "PBEsol": -39.6, "RPBE": -34.7, "spread": 4.9}, "400 °C": {"r²SCAN": -30.7, "PBEsol": -34.5, "RPBE": -30.4, "spread": 4.1}}}, "whole formula units": {"set mainly, in r²SCAN at 300 °C, by the": "Si interstitial", "shares in that control, as d ln D / d ln(the carrier's rate)": {"Hf vacancy": 0.37, "Si interstitial": 0.63}, "activation energy, eV": {"r²SCAN": 4.73, "PBEsol": 4.73, "RPBE": 4.45, "spread": "0.28 eV, or 6% of their mean size"}, "r²SCAN prefactor, cm²/s": 0.04, "r²SCAN activation volume, in atoms' volumes": 0.76, "log10 of D, in cm²/s": {"100 °C": {"r²SCAN": -65.1, "PBEsol": -64.9, "RPBE": -61.4, "spread": 3.7}, "300 °C": {"r²SCAN": -43.0, "PBEsol": -42.6, "RPBE": -40.6, "spread": 2.4}, "400 °C": {"r²SCAN": -36.8, "PBEsol": -36.4, "RPBE": -34.8, "spread": 2.0}}}}}}, "for reference, copper, calculated alike": {"set mainly, in r²SCAN at 300 °C, by the": "Cu vacancy", "activation energy, eV": {"r²SCAN": 1.96, "PBEsol": 2.07, "RPBE": 1.68, "spread": "0.39 eV, or 20% of their mean size"}, "r²SCAN prefactor, cm²/s": 0.05, "r²SCAN activation volume, in atoms' volumes": 0.83, "log10 of D, in cm²/s": {"100 °C": {"r²SCAN": -27.8, "PBEsol": -29.3, "RPBE": -24.1, "spread": 5.2}, "300 °C": {"r²SCAN": -18.6, "PBEsol": -19.5, "RPBE": -16.1, "spread": 3.4}, "400 °C": {"r²SCAN": -16.0, "PBEsol": -16.8, "RPBE": -13.9, "spread": 2.9}}}, "doubts": ["Some of these results are doubtful; see the notes after them."], "notes_on_the_results": {"doubts": ["For the Hf vacancy: The potential's search left paths untried or unsettled that might be lower along a and along c.", "For the Si antisite with a vacancy: The potential's search left paths untried or unsettled that might be lower.", "For the divacancy: The potential's search left paths untried or unsettled that might be lower along a and along c.", "For the Hf interstitial: The potential's search left paths untried or unsettled that might be lower."]}}